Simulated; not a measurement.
{"formula": "TlInF3", "space_group": "I4/mmm", "property": "Bader charges", "method": {"name": "r²SCAN, with Bader's analysis of the density", "program": "our DFT code", "known_error": "In our tests on over 100 crystals, our DFT code's and VASP's mean charges of an element differed by 0.01 e in the median, and by about 0.3 e at most, in perchlorates, where our DFT code's match a calculation with all the electrons."}, "notes": ["A Bader charge is not an oxidation state: in a salt it's usually smaller, and in an alloy it also counts how the atoms share the space.", "Our own script averages the atoms' charges, and gives any maximum of the density on a bond between two like atoms of a non-metal or metalloid to those atoms.", "The values leave out spin–orbit coupling.", "The remaining notes are on the crystal's structure and ground state.", "Without spin–orbit coupling, the gap in r²SCAN of a halide of Tl or Pb is typically about 10% too narrow."], "caution": "The crystal's structure or ground state is in some doubt; see the notes after the results.", "values": {"mean_charges_e": {"Tl": 0.87, "In": 1.54, "F": -0.8}, "mean_basin_volumes_Å3": {"Tl": 29.4, "In": 17.6, "F": 14.7}}, "structure": {"cell": {"a": 4.294, "c": 20.16}, "sites": [["Tl", "4e", 0, 0, 0.1826], ["In", "4e", 0, 0, 0.432], ["F", "4e", 0, 0, 0.3272], ["F", "8g", 0, 0.5, 0.0915]], "relaxed_in": "r²SCAN", "starting_structure": "a guess, made by putting other elements into another crystal's structure, and relaxing or resizing it with learned potentials"}, "ground_state": {"method": "r²SCAN", "program": "our DFT code", "energy_above_hull_meV_per_atom": 0, "magnetic_order": "none"}, "notes_on_the_results": {"notes": ["The basins leave out 2% of the cell, where the density is under 0.001 electrons per bohr³.", "The remaining notes are on the crystal's structure and ground state.", "Learned potentials relaxed some other structures of this formula and put them higher, and DFT didn't calculate them, so one may still be lower."]}, "run_times": {"this_property": ["Our DFT code, r²SCAN single point with Bader charges (10 atoms, 243 k-points): 9 s on 4 vCPUs (AMD EPYC)."]}}